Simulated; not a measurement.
{"material": "Fm-3m PbS(100) on P2₁2₁2₁ Rb₂S₅(001)", "family": "junctions of semiconductors and insulators", "design": {"substrate": "Rb2S5", "film": "PbS", "fit": 1}, "method": "One abrupt interface between two stoichiometric slabs in vacuum, at 0 K, with the film strained to the substrate. Indices are on the axes of each space group's standard setting. Each crystal was relaxed beforehand in r²SCAN+rVV10 in VASP. The learned potential PET-MAD ranked its faces and endings, and with D3 chose the arrangement, and but for magnetic metals and some other magnets set the film's thinning and inner displacements and each slab's far face, which DFT holds as they are. r²SCAN+rVV10 in our DFT code (PAW, 480 eV, dipole correction) relaxed up to 6 Å on each side of the interface, and the same atoms of each slab alone, for up to three pairs of endings. The values are those of the pair with the highest work of separation less the cost of its two cuts, which is the potential's less what the bare slabs gain in DFT. Band edges are those of the unstrained bulk crystals in HSE06, plus any spin–orbit shift, lined up by the atoms' potentials in each slab's middle, and followed to the interface along any field there. The spin–orbit shifts of PbS are HSE06's own, on that build. They're how far the whole zone's edges move, against the mean potential, when the coupling is turned on. The spin–orbit shifts of Rb₂S₅ are from r²SCAN in VASP.", "check_against_measurements": {"summary": "The valence offsets were compared with published measurements on 103 pairs, whatever face was measured, and the conduction offsets on 40, many of them derived from measured gaps. They were 0.91 and 0.93 eV off (root mean square). Half of the valence offsets were within 0.38 eV, but 19 missed by over 1 eV, and the worst by 3.9 eV. Sorted afterwards, those with a face that is said to be made neutral by a partly filled plane, or with a warning of a field, did no better than predicting no change, and those with a gap of over 6 eV were about 1.2 eV off. The work and the dipole are unchecked. About a fifth of the library was added after this comparison: most of its magnets, ordered alloys and semimetals, every crystal of over 24 atoms, and those with Pr, Nd or a noble gas.", "properties": {"valence offset": {"bar": "missed, with a mean error in a change of 0.92 eV, against a bar of 0.35 and 1.76 for predicting no change", "least_change_taken_as_resolved": "0.95 eV"}, "conduction offset": {"bar": "missed, with a mean error in a change of 0.70 eV, against a bar of 0.35 and 1.42 for predicting no change", "least_change_taken_as_resolved": "0.95 eV"}}}, "known_limit": "Our DFT code often warns that a k-mesh, which is shifted off Γ, lacks the crystal's symmetry. For 107 bulk crystals with that warning, the HSE06 gaps were within 0.1 eV of VASP's. Its effect on the slabs is untested.", "warnings": ["Only those faces of Rb₂S₅ that have small cells were tried, so it may have one of lower energy.", "Nothing tests how far the two crystals would react in time, or whether this interface could be grown. Other faces, endings or oxygen contents can give very different values."], "caution": "Some of these results are doubtful; see the notes after them.", "substrate": {"formula": "Rb2S5", "space_group": "P2_12_12_1", "lattice_lengths_A": [6.56, 6.819, 17.492], "face": "(001)", "cells_in_the_ending": 1, "outer_planes_before_relaxing": "S, RbS₂ at 0.7 Å, S at 1.2 Å, RbS at 3.1 Å", "on_the_relaxed_bare_face": "each element's outermost atom lies at a depth of 0.0 Å for S and 0.5 Å for Rb", "hse06_gap_eV": 2.76, "r2scan_rvv10_gap_without_spin_orbit_coupling_eV": 1.99, "spin_orbit_coupling_included": true, "bare_ionisation_energy_eV": 5.16, "bare_electron_affinity_eV": 2.4}, "film": {"formula": "PbS", "space_group": "Fm-3m", "lattice_lengths_A": [5.944, 5.944, 5.944], "face": "(100)", "cells_in_the_ending": 1, "outer_planes_before_relaxing": "PbS, PbS at 3.0 Å", "on_the_relaxed_bare_face": "each element's outermost atom lies at a depth of 0.0 Å for Pb and 0.0 Å for S", "note": "The lattice lengths are the unstrained crystal's, and the bare levels the strained film's.", "hse06_gap_eV": 0.3, "r2scan_rvv10_gap_without_spin_orbit_coupling_eV": 0.59, "spin_orbit_coupling_included": true, "bare_ionisation_energy_eV": 4.44, "bare_electron_affinity_eV": 4.14}, "fit": "5 cells of PbS(100) on 2 of Rb₂S₅(001), with [031] along [110], in 89.5 Å² and 164 atoms; the film is strained by +2.6% and −1.3% in the plane and +0.0% along its normal", "values": {"valence_offset_eV": 1.13, "conduction_offset_eV": -1.32, "work_of_separation_J_per_m2": 0.34, "shortest_distance_across_A": 3.24, "interface_dipole_eV": 0.41, "alignment": "straddling (type I), with the lower conduction edge in PbS and the higher valence edge in PbS"}, "standard_errors": {}, "definitions": {"valence_offset_eV": "The film's valence edge less the substrate's.", "conduction_offset_eV": "The film's conduction edge less the substrate's.", "work_of_separation_J_per_m2": "The energy to part the interface into two relaxed slabs, with the film still strained.", "shortest_distance_across_A": "The shortest distance between an atom of the substrate and one of the film.", "interface_dipole_eV": "How far joining raises the film's levels against the substrate's, from where a common vacuum level puts them."}, "search": ["the learned potential PET-MAD, with D3's dispersion, relaxed 32 placings, and has a work of separation of 0.34 J/m² for this one", "Rb₂S₅ ends, before relaxing and in one cell of its face, in S, RbS₂ at 0.7 Å, S at 1.2 Å, RbS at 3.1 Å", "PbS ends, before relaxing and in one cell of its face, in PbS, PbS at 3.0 Å"], "other_endings": [], "bonding": "shortest distance across 3.24 Å (Pb–S, the film's atom first); contacts within 1.17 times their covalent radii and 0.7 Å of both atoms' shortest: S–Rb 2.2 per nm² at 3.40–3.75 Å, Pb–Rb 2.2 per nm² at 3.62–3.94 Å", "structure": {"cell_A": [[6.56, 6.819, 0.0], [-6.56, 6.819, 0.0], [0.0, 0.0, 61.44]], "symbols": "S Rb S S S S Rb Rb S S S S Rb S S Rb S S S S Rb Rb S S S S Rb S S Rb S S S S Rb Rb S S S S Rb S S Rb S S S S Rb Rb S S S S Rb S S Rb S S S S Rb Rb S S S S Rb S S Rb S S S S Rb Rb S S S S Rb S Pb S Pb S Pb S Pb S Pb S Pb S Pb S Pb S Pb S Pb S Pb S Pb S Pb S Pb S Pb S Pb S Pb S Pb S Pb S Pb S Pb S Pb S Pb S Pb S Pb S Pb S Pb S Pb S Pb S Pb S Pb S Pb S Pb S Pb S Pb S Pb S Pb S Pb S Pb S Pb S", "substrate_atoms": 84, "positions_from_the_learned_potential_A": [[-0.42, 9.48, 6.84], [2.84, 5.05, 7.4], [-3.61, 8.46, 7.42], [-1.64, 8.01, 7.64], [-0.42, 11.16, 8.12], [0.66, 4.0, 9.82], [-5.78, 7.39, 9.98], [-2.5, 9.66, 10.5], [3.9, 6.25, 10.7], [2.83, 5.95, 12.43], [1.69, 2.27, 12.88], [-0.28, 8.52, 12.97], [-0.5, 11.95, 13.1], [-3.64, 7.61, 13.67], [3.64, 4.2, 15.58], [0.5, 1.72, 16.15], [0.28, 5.11, 16.28], [4.87, 5.68, 16.37], [-2.83, 9.36, 16.83], [2.68, 2.86, 18.55], [2.5, 6.27, 18.74], [-0.78, 10.78, 19.25], [-0.6, 7.37, 19.45], [0.45, 0.87, 21.17], [1.59, 4.55, 21.62], [3.56, 5.11, 21.72], [-2.78, 8.51, 21.85], [0.36, 6.03, 22.42], [-0.36, 9.44, 24.33], [2.78, 5.1, 24.9], [-3.56, 8.52, 25.03], [-1.59, 7.96, 25.12], [-0.45, 11.1, 25.57], [0.62, 3.97, 27.3], [-5.81, 7.38, 27.5], [-2.53, 9.66, 28.02], [3.94, 6.21, 28.17], [2.88, 6.01, 29.92], [1.59, 2.28, 30.42], [-0.28, 8.55, 30.68], [-0.45, 11.99, 30.62], [-3.71, 7.58, 31.11], [-0.42, 2.66, 6.84], [-3.72, 5.05, 7.4], [2.95, 8.46, 7.42], [4.92, 8.01, 7.64], [-0.42, 4.34, 8.12], [0.66, 10.82, 9.82], [0.78, 7.39, 9.98], [-2.5, 2.84, 10.5], [-2.66, 6.25, 10.7], [-3.73, 5.95, 12.43], [1.69, 9.09, 12.88], [-0.28, 1.7, 12.97], [-0.5, 5.13, 13.1], [2.92, 7.61, 13.67], [-2.92, 4.2, 15.58], [0.5, 8.54, 16.15], [0.28, 11.93, 16.28], [-1.69, 5.68, 16.37], [3.73, 9.36, 16.83], [2.68, 9.68, 18.55], [-4.06, 6.27, 18.74], [-0.78, 3.96, 19.25], [5.96, 7.37, 19.45], [0.45, 7.69, 21.17], [1.59, 11.37, 21.62], [-3.0, 5.11, 21.72], [3.78, 8.51, 21.85], [0.36, 12.85, 22.42], [-0.36, 2.62, 24.33], [-3.78, 5.1, 24.9], [3.0, 8.52, 25.03], [4.97, 7.96, 25.12], [-0.45, 4.28, 25.57], [0.61, 10.78, 27.31], [0.79, 7.38, 27.46], [-2.49, 2.84, 27.99], [-2.6, 6.24, 28.15], [-3.72, 5.92, 29.83], [1.64, 9.18, 30.3], [-0.39, 1.8, 30.61], [-0.47, 5.22, 30.54], [2.99, 7.77, 31.03], [2.2, 5.46, 54.6], [0.9, 8.13, 54.56], [0.89, 8.15, 51.79], [2.21, 5.42, 51.83], [2.2, 5.43, 48.68], [0.89, 8.16, 48.68], [0.89, 8.16, 45.71], [2.2, 5.43, 45.71], [2.2, 5.43, 42.74], [0.89, 8.16, 42.74], [0.89, 8.16, 39.76], [2.2, 5.43, 39.76], [2.2, 5.46, 36.62], [0.88, 8.15, 36.64], [0.72, 8.27, 33.62], [2.24, 5.32, 33.85], [-0.43, 10.92, 54.6], [4.84, 6.76, 54.56], [4.83, 6.79, 51.79], [-0.41, 10.87, 51.83], [-0.42, 10.88, 48.68], [4.83, 6.79, 48.68], [4.83, 6.79, 45.71], [-0.42, 10.88, 45.71], [-0.42, 10.88, 42.74], [4.83, 6.79, 42.74], [4.83, 6.79, 39.76], [-0.42, 10.88, 39.76], [-0.42, 10.87, 36.65], [4.83, 6.79, 36.62], [4.78, 7.0, 33.84], [-0.41, 10.85, 33.85], [0.88, 1.37, 54.6], [-0.41, 4.03, 54.56], [-0.42, 4.06, 51.79], [0.9, 1.33, 51.83], [0.89, 1.34, 48.68], [-0.42, 4.07, 48.68], [-0.42, 4.07, 45.71], [0.89, 1.34, 45.71], [0.89, 1.34, 42.74], [-0.42, 4.07, 42.74], [-0.42, 4.07, 39.76], [0.89, 1.34, 39.76], [0.92, 1.31, 36.73], [-0.4, 4.02, 36.68], [-0.41, 3.94, 33.94], [0.92, 1.25, 34.02], [-1.74, 6.83, 54.6], [-3.03, 9.49, 54.56], [-3.04, 9.52, 51.79], [-1.73, 6.78, 51.83], [-1.73, 6.79, 48.68], [-3.05, 9.52, 48.68], [-3.05, 9.52, 45.71], [-1.73, 6.79, 45.71], [-1.73, 6.79, 42.74], [-3.05, 9.52, 42.74], [-3.05, 9.52, 39.76], [-1.73, 6.79, 39.76], [-1.68, 6.8, 36.65], [-3.02, 9.5, 36.61], [-3.09, 9.66, 33.81], [-1.63, 6.62, 33.87], [3.51, 9.55, 54.6], [-4.35, 5.4, 54.56], [-4.35, 5.43, 51.79], [3.52, 9.51, 51.83], [3.51, 9.52, 48.68], [-4.36, 5.43, 48.68], [-4.36, 5.43, 45.71], [3.51, 9.52, 45.71], [3.51, 9.52, 42.74], [-4.36, 5.43, 42.74], [-4.36, 5.43, 39.76], [3.51, 9.52, 39.76], [3.47, 9.5, 36.69], [-4.33, 5.4, 36.65], [-4.31, 5.53, 33.86], [3.54, 9.51, 33.93]], "relaxed_positions_A": [[-0.42, 9.48, 6.84], [2.84, 5.05, 7.4], [-3.61, 8.46, 7.42], [-1.64, 8.01, 7.64], [-0.42, 11.16, 8.12], [0.66, 4.0, 9.82], [-5.78, 7.39, 9.98], [-2.5, 9.66, 10.5], [3.9, 6.25, 10.7], [2.83, 5.95, 12.43], [1.69, 2.27, 12.88], [-0.28, 8.52, 12.97], [-0.5, 11.95, 13.1], [-3.64, 7.61, 13.67], [3.64, 4.2, 15.58], [0.5, 1.72, 16.15], [0.28, 5.11, 16.28], [4.87, 5.68, 16.37], [-2.83, 9.36, 16.83], [2.68, 2.86, 18.55], [2.5, 6.27, 18.74], [-0.78, 10.78, 19.25], [-0.6, 7.37, 19.45], [0.45, 0.87, 21.17], [1.59, 4.55, 21.62], [3.56, 5.11, 21.72], [-2.78, 8.51, 21.85], [0.36, 6.03, 22.42], [-0.36, 9.44, 24.33], [2.78, 5.1, 24.9], [-3.56, 8.52, 25.03], [-1.59, 7.96, 25.12], [-0.45, 11.1, 25.57], [0.61, 3.95, 27.3], [-5.8, 7.37, 27.5], [-2.52, 9.65, 28.02], [3.93, 6.23, 28.15], [2.92, 6.04, 29.93], [1.62, 2.26, 30.38], [-0.28, 8.55, 30.62], [-0.42, 11.97, 30.63], [-3.69, 7.58, 31.1], [-0.42, 2.66, 6.84], [-3.72, 5.05, 7.4], [2.95, 8.46, 7.42], [4.92, 8.01, 7.64], [-0.42, 4.34, 8.12], [0.66, 10.82, 9.82], [0.78, 7.39, 9.98], [-2.5, 2.84, 10.5], [-2.66, 6.25, 10.7], [-3.73, 5.95, 12.43], [1.69, 9.09, 12.88], [-0.28, 1.7, 12.97], [-0.5, 5.13, 13.1], [2.92, 7.61, 13.67], [-2.92, 4.2, 15.58], [0.5, 8.54, 16.15], [0.28, 11.93, 16.28], [-1.69, 5.68, 16.37], [3.73, 9.36, 16.83], [2.68, 9.68, 18.55], [-4.06, 6.27, 18.74], [-0.78, 3.96, 19.25], [5.96, 7.37, 19.45], [0.45, 7.69, 21.17], [1.59, 11.37, 21.62], [-3.0, 5.11, 21.72], [3.78, 8.51, 21.85], [0.36, 12.85, 22.42], [-0.36, 2.62, 24.33], [-3.78, 5.1, 24.9], [3.0, 8.52, 25.03], [4.97, 7.96, 25.12], [-0.45, 4.28, 25.57], [0.6, 10.76, 27.31], [0.79, 7.37, 27.48], [-2.48, 2.84, 27.99], [-2.62, 6.25, 28.11], [-3.7, 5.93, 29.82], [1.63, 9.17, 30.22], [-0.36, 1.76, 30.55], [-0.45, 5.23, 30.58], [3.0, 7.81, 31.02], [2.19, 5.44, 54.57], [0.9, 8.1, 54.53], [0.89, 8.13, 51.77], [2.21, 5.39, 51.81], [2.2, 5.4, 48.66], [0.89, 8.13, 48.66], [0.89, 8.13, 45.68], [2.2, 5.4, 45.68], [2.2, 5.4, 42.71], [0.89, 8.13, 42.71], [0.89, 8.13, 39.74], [2.2, 5.4, 39.74], [2.19, 5.46, 36.63], [0.87, 8.13, 36.62], [0.76, 8.26, 33.68], [2.21, 5.31, 33.83], [-0.43, 10.89, 54.57], [4.84, 6.74, 54.53], [4.83, 6.77, 51.77], [-0.42, 10.85, 51.81], [-0.42, 10.86, 48.66], [4.83, 6.77, 48.66], [4.83, 6.77, 45.68], [-0.42, 10.86, 45.68], [-0.42, 10.86, 42.71], [4.83, 6.77, 42.71], [4.83, 6.77, 39.74], [-0.42, 10.86, 39.74], [-0.43, 10.88, 36.65], [4.81, 6.77, 36.61], [4.78, 6.99, 33.84], [-0.43, 10.83, 33.83], [0.88, 1.35, 54.57], [-0.41, 4.01, 54.53], [-0.42, 4.04, 51.77], [0.9, 1.3, 51.81], [0.89, 1.31, 48.66], [-0.42, 4.04, 48.66], [-0.42, 4.04, 45.68], [0.89, 1.31, 45.68], [0.89, 1.31, 42.71], [-0.42, 4.04, 42.71], [-0.42, 4.04, 39.74], [0.89, 1.31, 39.74], [0.91, 1.31, 36.73], [-0.42, 4.01, 36.7], [-0.41, 3.96, 33.97], [0.9, 1.25, 33.98], [-1.74, 6.8, 54.57], [-3.03, 9.46, 54.53], [-3.04, 9.49, 51.77], [-1.73, 6.75, 51.81], [-1.73, 6.77, 48.66], [-3.05, 9.49, 48.66], [-3.05, 9.49, 45.68], [-1.73, 6.77, 45.68], [-1.73, 6.77, 42.71], [-3.05, 9.49, 42.71], [-3.05, 9.49, 39.74], [-1.73, 6.77, 39.74], [-1.71, 6.8, 36.66], [-3.03, 9.49, 36.61], [-3.08, 9.64, 33.8], [-1.67, 6.62, 33.84], [3.51, 9.53, 54.57], [-4.35, 5.37, 54.53], [-4.36, 5.4, 51.77], [3.52, 9.48, 51.81], [3.51, 9.49, 48.66], [-4.36, 5.4, 48.66], [-4.36, 5.4, 45.68], [3.51, 9.49, 45.68], [3.51, 9.49, 42.71], [-4.36, 5.4, 42.71], [-4.36, 5.4, 39.74], [3.51, 9.49, 39.74], [3.46, 9.5, 36.7], [-4.35, 5.39, 36.65], [-4.31, 5.53, 33.87], [3.5, 9.49, 33.91]], "largest_force_eV_per_A": 0.045}, "notes_on_the_results": {"warnings": ["Spin–orbit coupling may close or invert PbS's gap, so its edges may be out by a few tenths of an eV.", "The comparison with measurements had no search of the whole zone, and took every spin–orbit shift from r²SCAN, so it doesn't test how the edges of PbS are found here."]}, "run_times": ["structure search with the learned potential PET-MAD and D3 (164 atoms): 220 s on 16 vCPUs (AMD EPYC).", "r²SCAN+rVV10 potentials and edges of a bulk crystal in our DFT code, 2 runs (2 to 28 atoms): 5 to 16 s each on 16 vCPUs (AMD EPYC).", "HSE06 band edges of a bulk crystal in our DFT code (28 atoms): 35 s on 60 vCPUs (Intel Xeon).", "HSE06 band edges of a bulk crystal in our DFT code (2 atoms): 8 s on 16 vCPUs (AMD EPYC).", "r²SCAN+rVV10 relaxation of a slab in our DFT code, 3 runs (80 to 164 atoms): 27 to 311 s each on 16 vCPUs (AMD EPYC, Intel Xeon).", "r²SCAN+rVV10 single point of a slab in our DFT code, 3 runs (80 to 164 atoms): 16 to 89 s each on 16 vCPUs (AMD EPYC).", "HSE06 band edges of Rb₂S₅, at listed points and over the zone, in our DFT code (28 atoms): 28 s on 16 vCPUs (Intel Xeon).", "HSE06 band edges of PbS, at listed points and over the zone, in our DFT code (2 atoms): 9 s on 16 vCPUs (AMD EPYC).", "HSE06 band edges of PbS over the zone, without and with spin–orbit coupling, each started from r²SCAN, in our DFT code (2 atoms): 54 s on 16 vCPUs (Intel Xeon)."]}